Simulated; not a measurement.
{"material": "P-6m2 NbN(10-10) on R-3m RbNdSe₂(10-14)", "family": "metals on semiconductors and insulators", "design": {"substrate": "RbNdSe2", "film": "NbN P-6m2", "fit": 1}, "method": "One abrupt interface between two stoichiometric slabs in vacuum, at 0 K, with the film strained to the substrate. Indices are on the axes of each space group's standard setting. Each crystal was relaxed beforehand in r²SCAN+rVV10 in VASP. The learned potential PET-MAD ranked its faces and endings, and with D3 chose the arrangement, and but for magnetic metals and some other magnets set the film's thinning and inner displacements and each slab's far face, which DFT holds as they are. r²SCAN+rVV10 in our DFT code (PAW, 480 eV, dipole correction) relaxed up to 6 Å on each side of the interface, and the same atoms of each slab alone, for up to three pairs of endings. The values are those of the pair with the highest work of separation less the cost of its two cuts, which is the potential's less what the bare slabs gain in DFT. Band edges are those of the unstrained bulk crystals in HSE06, plus any spin–orbit shift from r²SCAN in VASP, lined up by the atoms' potentials in each slab's middle, and followed to the interface along any field there.", "check_against_measurements": {"summary": "The barriers were compared with published measurements on 249 pairs, whatever face was measured and with a pair's two barriers related by its measured gap, and were 0.45 eV off for electrons and 0.53 for holes (root mean square), with the largest misses on wide gaps. Their differences between two substrates under one metal beat predicting none, though for electrons only narrowly without the gaps of over 5 eV, but those between two metals on one substrate didn't: they were 0.44 eV off against 0.38, though 70% of those measured at 0.2 eV or more had the right sign. The works were compared with those of 62 pairs, mostly from liquid drops on ceramics or glass and then raised by 28% (the median by which the solid metals' calculated surface energies exceed their liquids' measured surface tensions), and were 0.76 J/m² too high on average, most of all on nitrides, SiC and diamond, and their differences were worse than predicting none (1.04 against 0.54 J/m²). The dipole is unchecked. Where two metals' barriers were calculated to differ by 0.65 eV or more, the measured difference was typically a third of that, so a ranking of metals is the calculation's, and may not hold in real contacts. The 25 electron barriers that were calculated at 0.6 eV or less, with 1.5 eV or more for holes, were 0.5 eV too low on average. About a fifth of the library was added after this comparison: most of its magnets, ordered alloys and semimetals, every crystal of over 24 atoms, and those with Pr, Nd or a noble gas. Eleven electron barriers with those metals, seven of them Cr's, were then 0.77 eV off, or 0.43 without Cr on BN, which was 2.2 eV too low. Three more were stopped unfinished.", "properties": {"electron barrier": {"bar": "missed, with an error in a change of substrate of 0.63 eV, against a bar of 0.40 and 1.31 for predicting no change", "least_change_taken_as_resolved": "0.65 eV"}, "hole barrier": {"bar": "missed, with an error in a change of substrate of 0.80 eV, against a bar of 0.40 and 1.71 for predicting no change", "least_change_taken_as_resolved": "0.8 eV"}}, "failed": {"a barrier's change between two metals on one substrate": "an error of 0.44 eV, against a bar of 0.40 and 0.38 for predicting no change", "work of separation": "an error in a change of 1.04 J/m², against a bar of 0.45 and 0.54 for predicting no change"}}, "warnings": ["The 4f electrons of Nd are held in the core, as for a trivalent atom, by pslibrary's PAW files with an added f projector that was set by agreement with VASP.", "In real RbNdSe₂, 4f levels can lie inside this gap, which may then be narrower, and neither code has them.", "Nothing tests whether the two crystals would react, or whether this interface could be grown. Other faces, endings or oxygen contents can give very different values."], "caution": "Some of these results are doubtful; see the notes after them.", "substrate": {"formula": "RbNdSe2", "space_group": "R-3m", "lattice_lengths_A": [4.344, 4.344, 23.773], "face": "(10-14)", "cells_in_the_ending": 1, "outer_planes_before_relaxing": "RbNdSe, Se at 0.4 Å", "hse06_gap_eV": 2.51, "r2scan_rvv10_gap_without_spin_orbit_coupling_eV": 2.18, "spin_orbit_coupling_included": true, "bare_ionisation_energy_eV": 4.92, "bare_electron_affinity_eV": 2.41}, "film": {"formula": "NbN", "space_group": "P-6m2", "lattice_lengths_A": [2.948, 2.948, 2.873], "face": "(10-10)", "cells_in_the_ending": 1, "outer_planes_before_relaxing": "N, Nb at 0.9 Å, N at 2.6 Å", "note": "The lattice lengths are the unstrained crystal's, and the bare levels the strained film's.", "bare_work_function_eV": 5.56}, "fit": "10 cells of NbN(10-10) on 2 of RbNdSe₂(10-14), with [1-21-9] along [1-210], in 81.5 Å² and 148 atoms; the film is strained by +1.0% and −4.7% in the plane and +1.0% along its normal", "values": {"electron_barrier_eV": 2.2, "hole_barrier_eV": 0.31, "work_of_separation_J_per_m2": 0.47, "shortest_distance_across_A": 2.95, "interface_dipole_eV": 0.95}, "standard_errors": {}, "definitions": {"electron_barrier_eV": "The substrate's conduction edge less the Fermi level.", "hole_barrier_eV": "The Fermi level less the substrate's valence edge.", "work_of_separation_J_per_m2": "The energy to part the interface into two relaxed slabs, with the film still strained.", "shortest_distance_across_A": "The shortest distance between an atom of the substrate and one of the film.", "interface_dipole_eV": "How far joining raises the film's levels against the substrate's, from where a common vacuum level puts them."}, "search": ["the learned potential PET-MAD, with D3's dispersion, relaxed 32 placings, and has a work of separation of 0.69 J/m² for this one", "RbNdSe₂ ends, before relaxing and in one cell of its face, in RbNdSe, Se at 0.4 Å", "NbN ends, before relaxing and in one cell of its face, in N, Nb at 0.9 Å, N at 2.6 Å", "the potential has no spin, and was given La in place of Nd"], "other_endings": [], "bonding": "shortest distance across 2.95 Å (Nb–Se, the film's atom first); contacts within 1.17 times their covalent radii and 0.7 Å of both atoms' shortest: Nb–Se 1.2 per nm² at 2.95 Å, N–Nd 4.9 per nm² at 3.00–3.17 Å, N–Rb 4.9 per nm² at 3.14–3.22 Å, Nb–Nd 2.5 per nm² at 3.77–3.78 Å, Nb–Rb 3.7 per nm² at 3.77–3.82 Å", "structure": {"cell_A": [[8.688, 0.0, 0.0], [0.0, 9.378, 0.0], [0.0, 0.0, 43.2]], "symbols": "Se Rb Nd Se Se Rb Nd Se Se Rb Nd Se Se Rb Nd Se Se Rb Nd Se Se Rb Nd Se Se Rb Nd Se Se Rb Nd Se Se Rb Nd Se Se Rb Nd Se Se Rb Nd Se Se Rb Nd Se Nb N Nb N Nb N Nb N Nb N Nb N Nb N Nb N Nb N Nb N Nb N Nb N Nb N Nb N Nb N Nb N Nb N Nb N Nb N Nb N Nb N Nb N Nb N Nb N Nb N Nb N Nb N Nb N Nb N Nb N Nb N Nb N Nb N Nb N Nb N Nb N Nb N Nb N Nb N Nb N Nb N Nb N Nb N Nb N Nb N Nb N Nb N Nb N Nb N Nb N", "substrate_atoms": 48, "positions_from_the_learned_potential_A": [[4.35, 1.82, 6.57], [2.18, 8.51, 6.61], [2.17, 3.74, 6.94], [4.34, 5.84, 6.95], [2.17, 3.88, 9.86], [4.35, 1.23, 9.97], [4.34, 5.98, 9.95], [2.17, 8.02, 10.15], [4.34, 6.0, 13.01], [2.17, 3.34, 13.21], [2.17, 8.03, 13.21], [4.34, 0.69, 13.4], [2.17, 8.01, 16.19], [4.34, 5.35, 16.38], [4.34, 0.67, 16.38], [2.17, 2.7, 16.58], [4.34, 0.65, 19.37], [2.18, 7.37, 19.52], [2.17, 2.74, 19.67], [4.35, 4.75, 19.82], [2.16, 2.7, 22.59], [0.03, 0.08, 22.83], [0.02, 4.8, 22.96], [2.17, 6.73, 22.67], [0.0, 1.82, 6.57], [6.52, 8.51, 6.61], [6.52, 3.74, 6.94], [8.69, 5.84, 6.95], [6.52, 3.88, 9.86], [0.0, 1.23, 9.97], [8.69, 5.98, 9.95], [6.51, 8.02, 10.15], [8.69, 6.0, 13.01], [6.52, 3.34, 13.21], [6.52, 8.03, 13.21], [8.69, 0.69, 13.4], [6.52, 8.01, 16.19], [8.69, 5.35, 16.38], [8.69, 0.67, 16.38], [6.52, 2.7, 16.58], [0.01, 0.65, 19.37], [6.52, 7.39, 19.65], [6.52, 2.74, 19.66], [8.68, 4.75, 19.82], [6.53, 2.77, 22.56], [4.32, 0.1, 22.82], [4.32, 4.82, 22.93], [6.51, 6.87, 22.95], [6.42, 7.07, 36.63], [4.68, 6.14, 35.76], [5.99, 5.67, 34.07], [4.25, 4.73, 33.2], [6.42, 7.07, 31.48], [4.69, 6.14, 30.61], [5.99, 5.67, 28.88], [4.25, 4.73, 28.02], [5.56, 4.25, 26.31], [4.63, 6.08, 25.56], [7.29, 0.51, 36.63], [5.55, 8.95, 35.76], [6.86, 8.48, 34.07], [5.12, 7.54, 33.2], [7.29, 0.51, 31.48], [5.55, 8.95, 30.61], [6.85, 8.46, 28.88], [5.12, 7.53, 27.99], [6.42, 7.07, 26.05], [5.54, 8.99, 25.6], [8.16, 3.32, 36.63], [6.42, 2.39, 35.76], [7.72, 1.92, 34.07], [5.99, 0.98, 33.2], [8.16, 3.32, 31.48], [6.42, 2.39, 30.61], [7.73, 1.91, 28.91], [5.99, 0.97, 28.04], [7.29, 0.5, 26.31], [6.42, 2.36, 25.7], [3.82, 8.01, 36.63], [2.08, 7.07, 35.76], [3.38, 6.6, 34.07], [1.64, 5.67, 33.2], [3.82, 8.01, 31.48], [2.08, 7.07, 30.61], [3.39, 6.6, 28.9], [1.64, 5.66, 28.05], [2.93, 5.2, 26.3], [2.07, 7.09, 25.72], [4.68, 1.45, 36.63], [2.95, 0.51, 35.76], [4.25, 0.04, 34.07], [2.51, 8.48, 33.2], [4.69, 1.45, 31.48], [2.95, 0.51, 30.61], [4.25, 0.03, 28.9], [2.52, 8.48, 28.05], [3.81, 8.0, 26.3], [2.95, 0.49, 25.61], [5.55, 4.26, 36.63], [3.81, 3.32, 35.76], [5.12, 2.85, 34.07], [3.38, 1.92, 33.2], [5.55, 4.26, 31.48], [3.82, 3.32, 30.61], [5.12, 2.85, 28.9], [3.38, 1.92, 28.0], [4.69, 1.45, 26.29], [3.84, 3.35, 25.57], [0.34, 6.14, 36.63], [7.29, 5.2, 35.76], [8.59, 4.73, 34.07], [6.86, 3.79, 33.2], [0.34, 6.14, 31.48], [7.29, 5.2, 30.61], [8.59, 4.73, 28.9], [6.86, 3.79, 28.04], [8.16, 3.3, 26.3], [7.33, 5.14, 25.58], [1.21, 8.95, 36.63], [8.16, 8.01, 35.76], [0.77, 7.54, 34.07], [7.72, 6.61, 33.2], [1.21, 8.95, 31.48], [8.16, 8.01, 30.61], [0.77, 7.54, 28.91], [7.72, 6.61, 28.01], [0.34, 6.15, 26.32], [8.2, 8.04, 25.63], [2.08, 2.39, 36.63], [0.34, 1.45, 35.76], [1.64, 0.98, 34.07], [8.59, 0.04, 33.2], [2.08, 2.38, 31.48], [0.34, 1.45, 30.61], [1.65, 0.98, 28.9], [8.59, 0.04, 28.04], [1.22, 8.95, 26.32], [0.32, 1.43, 25.63], [2.95, 5.2, 36.63], [1.21, 4.26, 35.76], [2.51, 3.79, 34.07], [0.77, 2.85, 33.2], [2.95, 5.2, 31.48], [1.21, 4.26, 30.61], [2.51, 3.78, 28.89], [0.79, 2.85, 28.01], [2.08, 2.38, 26.2], [1.18, 4.29, 25.57]], "relaxed_positions_A": [[4.35, 1.82, 6.57], [2.18, 8.51, 6.61], [2.17, 3.74, 6.94], [4.34, 5.84, 6.95], [2.17, 3.88, 9.86], [4.35, 1.23, 9.97], [4.34, 5.98, 9.95], [2.17, 8.02, 10.15], [4.34, 6.0, 13.01], [2.17, 3.34, 13.21], [2.17, 8.03, 13.21], [4.34, 0.69, 13.4], [2.17, 8.01, 16.19], [4.34, 5.35, 16.38], [4.34, 0.67, 16.38], [2.17, 2.7, 16.58], [4.33, 0.68, 19.37], [2.15, 7.4, 19.51], [2.15, 2.7, 19.58], [4.33, 4.75, 19.81], [2.15, 2.69, 22.55], [-0.01, 0.07, 22.75], [-0.02, 4.7, 22.83], [2.13, 6.67, 22.75], [0.0, 1.82, 6.57], [6.52, 8.51, 6.61], [6.52, 3.74, 6.94], [8.69, 5.84, 6.95], [6.52, 3.88, 9.86], [0.0, 1.23, 9.97], [8.69, 5.98, 9.95], [6.51, 8.02, 10.15], [8.69, 6.0, 13.01], [6.52, 3.34, 13.21], [6.52, 8.03, 13.21], [8.69, 0.69, 13.4], [6.52, 8.01, 16.19], [8.69, 5.35, 16.38], [8.69, 0.67, 16.38], [6.52, 2.7, 16.58], [-0.01, 0.68, 19.37], [6.51, 7.41, 19.63], [6.51, 2.72, 19.57], [8.67, 4.75, 19.84], [6.49, 2.74, 22.51], [4.3, 0.07, 22.73], [4.31, 4.74, 22.75], [6.49, 6.82, 23.02], [6.43, 7.05, 36.6], [4.69, 6.11, 35.73], [6.0, 5.65, 34.04], [4.26, 4.71, 33.17], [6.43, 7.05, 31.45], [4.7, 6.12, 30.58], [6.0, 5.66, 28.84], [4.26, 4.71, 27.99], [5.58, 4.23, 26.27], [4.64, 6.06, 25.54], [7.3, 0.49, 36.6], [5.56, 8.93, 35.73], [6.87, 8.46, 34.04], [5.13, 7.52, 33.17], [7.3, 0.49, 31.45], [5.57, 8.93, 30.58], [6.86, 8.44, 28.85], [5.13, 7.52, 27.96], [6.43, 7.05, 25.96], [5.56, 8.97, 25.57], [8.17, 3.3, 36.6], [6.43, 2.36, 35.73], [7.74, 1.89, 34.04], [6.0, 0.96, 33.17], [8.17, 3.3, 31.45], [6.43, 2.36, 30.58], [7.74, 1.89, 28.87], [6.0, 0.94, 28.01], [7.29, 0.48, 26.28], [6.44, 2.35, 25.69], [3.83, 7.99, 36.6], [2.09, 7.05, 35.73], [3.39, 6.58, 34.04], [1.65, 5.65, 33.17], [3.83, 7.99, 31.45], [2.09, 7.05, 30.58], [3.4, 6.59, 28.86], [1.65, 5.64, 28.01], [2.95, 5.17, 26.25], [2.09, 7.07, 25.72], [4.69, 1.43, 36.6], [2.96, 0.49, 35.73], [4.26, 0.02, 34.04], [2.52, 8.46, 33.17], [4.7, 1.42, 31.45], [2.96, 0.49, 30.58], [4.26, 0.01, 28.86], [2.53, 8.47, 28.02], [3.83, 7.99, 26.26], [2.96, 0.47, 25.59], [5.56, 4.24, 36.6], [3.82, 3.3, 35.73], [5.13, 2.83, 34.04], [3.39, 1.89, 33.17], [5.56, 4.24, 31.45], [3.83, 3.3, 30.58], [5.13, 2.83, 28.86], [3.39, 1.9, 27.97], [4.7, 1.43, 26.25], [3.86, 3.32, 25.55], [0.35, 6.11, 36.6], [7.3, 5.18, 35.73], [8.6, 4.71, 34.04], [6.87, 3.77, 33.17], [0.35, 6.11, 31.45], [7.3, 5.18, 30.58], [8.6, 4.71, 28.86], [6.87, 3.78, 28.01], [8.17, 3.28, 26.26], [7.34, 5.1, 25.54], [1.22, 8.93, 36.6], [8.17, 7.99, 35.73], [0.79, 7.52, 34.04], [7.74, 6.58, 33.17], [1.22, 8.93, 31.45], [8.17, 7.99, 30.58], [0.78, 7.51, 28.87], [7.74, 6.58, 27.96], [0.35, 6.12, 26.27], [8.21, 8.02, 25.6], [2.09, 2.36, 36.6], [0.35, 1.43, 35.73], [1.65, 0.96, 34.04], [8.6, 0.02, 33.17], [2.09, 2.36, 31.45], [0.35, 1.43, 30.58], [1.66, 0.97, 28.86], [8.6, 0.02, 28.01], [1.23, 8.93, 26.28], [0.33, 1.42, 25.6], [2.96, 5.18, 36.6], [1.22, 4.24, 35.73], [2.52, 3.77, 34.04], [0.78, 2.83, 33.17], [2.96, 5.18, 31.45], [1.22, 4.24, 30.58], [2.52, 3.76, 28.85], [0.79, 2.83, 27.98], [2.09, 2.36, 26.18], [1.2, 4.27, 25.54]], "largest_force_eV_per_A": 0.063}, "notes_on_the_results": {"known_limit": "Against measurements of liquid metals on crystals with a gap, this method's works of separation did worse than predicting no change. They are those of ideal, clean faces, and can be many times the measured ones, above all on diamond, SiC and nitrides. "}, "run_times": ["structure search with the learned potential PET-MAD and D3 (148 atoms): 184 s on 16 vCPUs (AMD EPYC).", "r²SCAN+rVV10 potentials and edges of a bulk crystal in our DFT code (4 atoms): 5 s on 16 vCPUs (AMD EPYC).", "HSE06 band edges of a bulk crystal in our DFT code (4 atoms): 32 s on 16 vCPUs (AMD EPYC).", "r²SCAN+rVV10 relaxation of a slab in our DFT code, 3 runs (48 to 148 atoms): 44 to 248 s each on 16 vCPUs (AMD EPYC).", "r²SCAN+rVV10 single point of a slab in our DFT code, 3 runs (48 to 148 atoms): 70 to 407 s each on 16 vCPUs (AMD EPYC, Intel Xeon)."]}